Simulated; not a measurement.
{"series": "Diffusion of Sn in place of Si, with one Si vacancy, along grain boundaries of MoSi2 (C11b)", "what_changes": "the boundary", "about": "These values are gathered from the members' own records, and the series may have further members that aren't given here. A pair of members is compared in the methods that have both. The methods disagree on it if two put it in opposite orders, each by more than any stated margin, and it's otherwise too close to tell if one is within that margin. Signs are counted likewise. A percentage is null where the mean size is within the margin. Agreement between methods doesn't show that they're right.", "quantities": [{"quantity": "migration barrier in the easiest direction, in eV", "methods_and_checks": ["r²SCAN forms and saddles in the DFT code, from a learned potential's search, with the other methods as single points on those structures, scaled to their own lattices. They're at 0 K, with one defect in a small periodic cell. Each migration barrier counts from the lowest state in its own cell, so a boundary that binds the mover can have a higher one than the crystal and still carry more. A migration barrier leaves out the cost of forming the defect. Antisites weren't sought beside a guest, while one of the host's own defects stands for any small group that was found with that atom less or more. Too few measurements could be compared to pass or fail our migration barriers in conducting compounds. The mean error of r²SCAN was 1.56 eV for 3 loosely measured activation energies of guests in films of TiN (205% of their size, with all of ours too high). Such measurements disagree widely, and a film may have open gaps between its grains."], "members": [{"member": "(211) twin boundary", "r²SCAN": 2.17, "PBEsol": 2.24, "RPBE": 2.04}, {"member": "(112)[1-10] symmetric tilt boundary", "r²SCAN": 2.88, "PBEsol": 3.02, "RPBE": 2.77}, {"member": "(114)[1-10] symmetric tilt boundary", "r²SCAN": 3.19, "PBEsol": 3.3, "RPBE": 3.07}], "agreement": {"margin": 0.05, "all methods": {"on_each_member's_sign": {"agree": 3, "disagree": 0}, "on_each_pair's_order": {"agree": 3, "disagree": 0}}, "PBEsol against r²SCAN": {"on_each_member's_sign": {"agree": 3, "disagree": 0}, "on_each_pair's_order": {"agree": 3, "disagree": 0}, "mean_difference": 0.107, "mean_absolute_difference_as_percent_of_the_mean_size": 3.9, "mean_absolute_difference_in_changes_between_members_as_percent_of_their_mean_size": 6.9}, "RPBE against r²SCAN": {"on_each_member's_sign": {"agree": 3, "disagree": 0}, "on_each_pair's_order": {"agree": 3, "disagree": 0}, "mean_difference": -0.12, "mean_absolute_difference_as_percent_of_the_mean_size": 4.4, "mean_absolute_difference_in_changes_between_members_as_percent_of_their_mean_size": 2.0}}}, {"quantity": "segregation energy of the lowest state, in eV (negative where it's bound)", "methods_and_checks": [{"for": ["(211) twin boundary", "(114)[1-10] symmetric tilt boundary"], "about": "r²SCAN forms and saddles in the DFT code, from a learned potential's search, with the other methods as single points on those structures, scaled to their own lattices. They're at 0 K, with one defect in a small periodic cell. Each migration barrier counts from the lowest state in its own cell, so a boundary that binds the mover can have a higher one than the crystal and still carry more. A migration barrier leaves out the cost of forming the defect. Antisites weren't sought beside a guest, while one of the host's own defects stands for any small group that was found with that atom less or more. Too few measurements could be compared to pass or fail our migration barriers in conducting compounds. The mean error of r²SCAN was 1.56 eV for 3 loosely measured activation energies of guests in films of TiN (205% of their size, with all of ours too high). Such measurements disagree widely, and a film may have open gaps between its grains. The perfect crystal's energy, from which a segregation energy counts, is corrected to a cell of 432 sites, by a method's own change there, or else by that of r²SCAN (or RPBE, for RPBE+D4). In MoSi2 and WSi2 a defect's energy can converge slowly with the cell's size. So a weak binding's sign may differ at a lower coverage. "}, {"for": ["(112)[1-10] symmetric tilt boundary"], "about": "r²SCAN forms and saddles in the DFT code, from a learned potential's search, with the other methods as single points on those structures, scaled to their own lattices. They're at 0 K, with one defect in a small periodic cell. Each migration barrier counts from the lowest state in its own cell, so a boundary that binds the mover can have a higher one than the crystal and still carry more. A migration barrier leaves out the cost of forming the defect. Antisites weren't sought beside a guest, while one of the host's own defects stands for any small group that was found with that atom less or more. Too few measurements could be compared to pass or fail our migration barriers in conducting compounds. The mean error of r²SCAN was 1.56 eV for 3 loosely measured activation energies of guests in films of TiN (205% of their size, with all of ours too high). Such measurements disagree widely, and a film may have open gaps between its grains. In MoSi2 and WSi2 a defect's energy can converge slowly with the cell's size. So a weak binding's sign may differ at a lower coverage. For Si sites at this twin the two cells' errors mostly cancel, so the perfect crystal's usual cell is kept. "}], "members": [{"member": "(211) twin boundary", "r²SCAN": -1.81, "PBEsol": -1.81, "RPBE": -1.62}, {"member": "(112)[1-10] symmetric tilt boundary", "r²SCAN": -3.24, "PBEsol": -3.46, "RPBE": -3.15}, {"member": "(114)[1-10] symmetric tilt boundary", "r²SCAN": -3.36, "PBEsol": -3.5, "RPBE": -3.23}], "agreement": {"margin": 0.05, "all methods": {"on_each_member's_sign": {"agree": 3, "disagree": 0}, "on_each_pair's_order": {"agree": 2, "disagree": 0, "too_close_to_tell": 1}}, "PBEsol against r²SCAN": {"on_each_member's_sign": {"agree": 3, "disagree": 0}, "on_each_pair's_order": {"agree": 2, "disagree": 0, "too_close_to_tell": 1}, "mean_difference": -0.12, "mean_absolute_difference_as_percent_of_the_mean_size": 4.3, "mean_absolute_difference_in_changes_between_members_as_percent_of_their_mean_size": 14.2}, "RPBE against r²SCAN": {"on_each_member's_sign": {"agree": 3, "disagree": 0}, "on_each_pair's_order": {"agree": 3, "disagree": 0}, "mean_difference": 0.137, "mean_absolute_difference_as_percent_of_the_mean_size": 4.9, "mean_absolute_difference_in_changes_between_members_as_percent_of_their_mean_size": 6.5}}}, {"quantity": "migration barrier in the easiest direction less the perfect crystal's, in eV", "methods_and_checks": ["r²SCAN forms and saddles in the DFT code, from a learned potential's search, with the other methods as single points on those structures, scaled to their own lattices. They're at 0 K, with one defect in a small periodic cell. Each migration barrier counts from the lowest state in its own cell, so a boundary that binds the mover can have a higher one than the crystal and still carry more. A migration barrier leaves out the cost of forming the defect. Antisites weren't sought beside a guest, while one of the host's own defects stands for any small group that was found with that atom less or more. Too few measurements could be compared to pass or fail our migration barriers in conducting compounds. The mean error of r²SCAN was 1.56 eV for 3 loosely measured activation energies of guests in films of TiN (205% of their size, with all of ours too high). Such measurements disagree widely, and a film may have open gaps between its grains."], "members": [{"member": "(211) twin boundary", "r²SCAN": 1.31, "PBEsol": 1.38, "RPBE": 1.24}, {"member": "(112)[1-10] symmetric tilt boundary", "r²SCAN": 2.02, "PBEsol": 2.15, "RPBE": 1.97}, {"member": "(114)[1-10] symmetric tilt boundary", "r²SCAN": 2.34, "PBEsol": 2.43, "RPBE": 2.27}], "agreement": {"margin": 0.05, "all methods": {"on_each_member's_sign": {"agree": 3, "disagree": 0}, "on_each_pair's_order": {"agree": 3, "disagree": 0}}, "PBEsol against r²SCAN": {"on_each_member's_sign": {"agree": 3, "disagree": 0}, "on_each_pair's_order": {"agree": 3, "disagree": 0}, "mean_difference": 0.0967, "mean_absolute_difference_as_percent_of_the_mean_size": 5.1, "mean_absolute_difference_in_changes_between_members_as_percent_of_their_mean_size": 5.8}, "RPBE against r²SCAN": {"on_each_member's_sign": {"agree": 3, "disagree": 0}, "on_each_pair's_order": {"agree": 3, "disagree": 0}, "mean_difference": -0.0633, "mean_absolute_difference_as_percent_of_the_mean_size": 3.4, "mean_absolute_difference_in_changes_between_members_as_percent_of_their_mean_size": 1.9}}}, {"quantity": "activation energy of that mover's dilute flux in the easiest direction less the perfect crystal's, in eV (with the segregation energy counted)", "methods_and_checks": [{"for": ["(112)[1-10] symmetric tilt boundary"], "about": "r²SCAN forms and saddles in the DFT code, from a learned potential's search, with the other methods as single points on those structures, scaled to their own lattices. They're at 0 K, with one defect in a small periodic cell. Each migration barrier counts from the lowest state in its own cell, so a boundary that binds the mover can have a higher one than the crystal and still carry more. A migration barrier leaves out the cost of forming the defect. Antisites weren't sought beside a guest, while one of the host's own defects stands for any small group that was found with that atom less or more. Too few measurements could be compared to pass or fail our migration barriers in conducting compounds. The mean error of r²SCAN was 1.56 eV for 3 loosely measured activation energies of guests in films of TiN (205% of their size, with all of ours too high). Such measurements disagree widely, and a film may have open gaps between its grains. In MoSi2 and WSi2 a defect's energy can converge slowly with the cell's size. So a weak binding's sign may differ at a lower coverage. For Si sites at this twin the two cells' errors mostly cancel, so the perfect crystal's usual cell is kept. "}, {"for": ["(114)[1-10] symmetric tilt boundary"], "about": "r²SCAN forms and saddles in the DFT code, from a learned potential's search, with the other methods as single points on those structures, scaled to their own lattices. They're at 0 K, with one defect in a small periodic cell. Each migration barrier counts from the lowest state in its own cell, so a boundary that binds the mover can have a higher one than the crystal and still carry more. A migration barrier leaves out the cost of forming the defect. Antisites weren't sought beside a guest, while one of the host's own defects stands for any small group that was found with that atom less or more. Too few measurements could be compared to pass or fail our migration barriers in conducting compounds. The mean error of r²SCAN was 1.56 eV for 3 loosely measured activation energies of guests in films of TiN (205% of their size, with all of ours too high). Such measurements disagree widely, and a film may have open gaps between its grains. The perfect crystal's energy, from which a segregation energy counts, is corrected to a cell of 432 sites, by a method's own change there, or else by that of r²SCAN (or RPBE, for RPBE+D4). In MoSi2 and WSi2 a defect's energy can converge slowly with the cell's size. So a weak binding's sign may differ at a lower coverage. "}], "members": [{"member": "(112)[1-10] symmetric tilt boundary", "r²SCAN": -1.22, "PBEsol": -1.31, "RPBE": -1.18}, {"member": "(114)[1-10] symmetric tilt boundary", "r²SCAN": -1.03, "PBEsol": -1.06, "RPBE": -0.96}], "agreement": {"margin": 0.05, "all methods": {"on_each_member's_sign": {"agree": 2, "disagree": 0}, "on_each_pair's_order": {"agree": 1, "disagree": 0}}, "PBEsol against r²SCAN": {"on_each_member's_sign": {"agree": 2, "disagree": 0}, "on_each_pair's_order": {"agree": 1, "disagree": 0}, "mean_difference": -0.06, "mean_absolute_difference_as_percent_of_the_mean_size": 5.3, "mean_absolute_difference_in_changes_between_members_as_percent_of_their_mean_size": 31.6}, "RPBE against r²SCAN": {"on_each_member's_sign": {"agree": 2, "disagree": 0}, "on_each_pair's_order": {"agree": 1, "disagree": 0}, "mean_difference": 0.055, "mean_absolute_difference_as_percent_of_the_mean_size": 4.9, "mean_absolute_difference_in_changes_between_members_as_percent_of_their_mean_size": 15.8}}}]}